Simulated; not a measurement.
{"material": "P6₃/mmc Lu(10-10) on R3m BaTiO₃(11-20)", "family": "metals on semiconductors and insulators", "design": {"substrate": "BaTiO3 R3m", "film": "Lu", "fit": 1}, "method": "One abrupt interface between two stoichiometric slabs in vacuum, at 0 K, with the film strained to the substrate. Indices are on the axes of each space group's standard setting. Each crystal was relaxed beforehand in r²SCAN+rVV10 in VASP. The learned potential PET-MAD ranked its faces and endings, and with D3 chose the arrangement, and but for magnetic metals and some other magnets set the film's thinning and inner displacements and each slab's far face, which DFT holds as they are. r²SCAN+rVV10 in our DFT code (PAW, 480 eV, dipole correction) relaxed up to 6 Å on each side of the interface, and the same atoms of each slab alone, for up to three pairs of endings. The values are those of the pair with the highest work of separation less the cost of its two cuts, which is the potential's less what the bare slabs gain in DFT. Band edges are those of the unstrained bulk crystals in HSE06, plus any spin–orbit shift from r²SCAN in VASP, lined up by the atoms' potentials in each slab's middle, and followed to the interface along any field there.", "check_against_measurements": {"summary": "The barriers were compared with published measurements on 249 pairs, whatever face was measured and with a pair's two barriers related by its measured gap, and were 0.45 eV off for electrons and 0.53 for holes (root mean square), with the largest misses on wide gaps. Their differences between two substrates under one metal beat predicting none, though for electrons only narrowly without the gaps of over 5 eV, but those between two metals on one substrate didn't: they were 0.44 eV off against 0.38, though 70% of those measured at 0.2 eV or more had the right sign. The works were compared with those of 62 pairs, mostly from liquid drops on ceramics or glass and then raised by 28% (the median by which the solid metals' calculated surface energies exceed their liquids' measured surface tensions), and were 0.76 J/m² too high on average, most of all on nitrides, SiC and diamond, and their differences were worse than predicting none (1.04 against 0.54 J/m²). The dipole is unchecked. Where two metals' barriers were calculated to differ by 0.65 eV or more, the measured difference was typically a third of that, so a ranking of metals is the calculation's, and may not hold in real contacts. The 25 electron barriers that were calculated at 0.6 eV or less, with 1.5 eV or more for holes, were 0.5 eV too low on average. About a fifth of the library was added after this comparison: most of its magnets, ordered alloys and semimetals, every crystal of over 24 atoms, and those with Pr, Nd or a noble gas. Eleven electron barriers with those metals, seven of them Cr's, were then 0.77 eV off, or 0.43 without Cr on BN, which was 2.2 eV too low. Three more were stopped unfinished.", "properties": {"electron barrier": {"bar": "missed, with an error in a change of substrate of 0.63 eV, against a bar of 0.40 and 1.31 for predicting no change", "least_change_taken_as_resolved": "0.65 eV"}, "hole barrier": {"bar": "missed, with an error in a change of substrate of 0.80 eV, against a bar of 0.40 and 1.71 for predicting no change", "least_change_taken_as_resolved": "0.8 eV"}}, "failed": {"a barrier's change between two metals on one substrate": "an error of 0.44 eV, against a bar of 0.40 and 0.38 for predicting no change", "work of separation": "an error in a change of 1.04 J/m², against a bar of 0.45 and 0.54 for predicting no change"}}, "known_limit": "Against measurements of liquid metals on crystals with a gap, this method's works of separation did worse than predicting no change. They are those of ideal, clean faces, and can be many times the measured ones, above all on diamond, SiC and nitrides. Where our DFT code holds a lanthanide's 4f shell in the core, it uses pslibrary's PAW files with an added f projector. That projector was set by agreement with VASP, so a repeat in VASP isn't wholly independent.", "warnings": ["The 4f electrons of Lu are held in the core, as for a trivalent atom, by pslibrary's PAW files with an added f projector that was set by agreement with VASP.", "Nothing tests how far the two crystals would react in time, or whether this interface could be grown. Other faces, endings or oxygen contents can give very different values."], "caution": "Some of these results are doubtful; see the notes after them.", "substrate": {"formula": "BaTiO3", "space_group": "R3m", "lattice_lengths_A": [5.654, 5.654, 6.944], "face": "(11-20)", "cells_in_the_ending": 1, "outer_planes_before_relaxing": "O, BaTiO at 1.4 Å, O₂ at 2.8 Å (the cut goes through a plane of O₂, and leaves it partly filled, with O)", "on_the_relaxed_bare_face": "each element's outermost atom lies at a depth of 0.0 Å for O, 1.0 Å for Ba and 1.2 Å for Ti", "hse06_gap_eV": 3.67, "r2scan_rvv10_gap_without_spin_orbit_coupling_eV": 2.6, "spin_orbit_coupling_included": true, "bare_ionisation_energy_eV": 7.01, "bare_electron_affinity_eV": 3.35}, "film": {"formula": "Lu", "space_group": "P6_3/mmc", "lattice_lengths_A": [3.5, 3.5, 5.46], "face": "(10-10)", "cells_in_the_ending": 1, "outer_planes_before_relaxing": "Lu, Lu at 1.0 Å", "note": "The lattice lengths are the unstrained crystal's, and the bare levels the strained film's.", "bare_work_function_eV": 3.66}, "fit": "6 cells of Lu(10-10) on 5 of BaTiO₃(11-20), with [1-210] along [2-201], in 113.3 Å² and 223 atoms; the film is strained by +2.9% and −4.0% in the plane and +0.6% along its normal", "values": {"electron_barrier_eV": 0.24, "hole_barrier_eV": 3.43, "work_of_separation_J_per_m2": 2.57, "shortest_distance_across_A": 2.09, "interface_dipole_eV": 0.07}, "standard_errors": {"electron_barrier_eV": 0.2, "hole_barrier_eV": 0.2, "interface_dipole_eV": 0.2}, "definitions": {"electron_barrier_eV": "The substrate's conduction edge less the Fermi level.", "hole_barrier_eV": "The Fermi level less the substrate's valence edge.", "work_of_separation_J_per_m2": "The energy to part the interface into two relaxed slabs, with the film still strained.", "shortest_distance_across_A": "The shortest distance between an atom of the substrate and one of the film.", "interface_dipole_eV": "How far joining raises the film's levels against the substrate's, from where a common vacuum level puts them.", "standard_errors": "Rough allowances for tied endings, a field in a slab, charge in r²SCAN's bands or a semimetal's gap on the k-mesh. They aren't statistical, and leave out the method's own error."}, "search": ["the learned potential PET-MAD, with D3's dispersion, relaxed 32 placings, and has a work of separation of 2.57 J/m² for this one", "BaTiO₃ ends, before relaxing and in one cell of its face, in O, BaTiO at 1.4 Å, O₂ at 2.8 Å (the cut goes through a plane of O₂, and leaves it partly filled, with O)", "Lu ends, before relaxing and in one cell of its face, in Lu, Lu at 1.0 Å"], "other_endings": [], "bonding": "shortest distance across 2.09 Å (Lu–O, the film's atom first); contacts within 1.17 times their covalent radii and 0.7 Å of both atoms' shortest: Lu–O 17.6 per nm² at 2.09–2.45 Å, Lu–Ba 0.9 per nm² at 4.09 Å", "structure": {"cell_A": [[-3.986, 5.664, 0.0], [-12.035, -11.329, 0.0], [0.0, 0.0, 44.8]], "symbols": "O Ba Ti O O O Ba Ti O O O Ba Ti O O O Ba Ti O O O Ba Ti O O O Ba Ti O O O Ba Ti O O O Ba Ti O O O Ba Ti O O O Ba Ti O O O Ba Ti O O O Ba Ti O O O Ba Ti O O O Ba Ti O O O Ba Ti O O O Ba Ti O O O Ba Ti O O O Ba Ti O O O Ba Ti O O O Ba Ti O O O Ba Ti O O O Ba Ti O O O Ba Ti O O O Ba Ti O O O Ba Ti O O O Ba Ti O O O Ba Ti O O O Ba Ti O O O Ba Ti O O O Ba Ti O O O Ba Ti O O O Ba Ti O O O Ba Ti O O O Ba Ti O O O Ba Ti O O Lu Lu Lu Lu Lu Lu Lu Lu Lu Lu Lu Lu Lu Lu Lu Lu Lu Lu Lu Lu Lu Lu Lu Lu Lu Lu Lu Lu Lu Lu Lu Lu Lu Lu Lu Lu Lu Lu Lu Lu Lu Lu Lu Lu Lu Lu Lu Lu", "substrate_atoms": 175, "positions_from_the_learned_potential_A": [[-10.04, -1.43, 7.19], [-8.02, -0.02, 8.22], [-10.02, -2.63, 8.44], [-8.06, -3.0, 8.36], [-10.05, -1.51, 9.85], [-10.06, -4.42, 9.7], [-8.01, -2.84, 11.22], [-9.96, -5.59, 11.16], [-8.08, -0.05, 11.16], [-10.06, -4.33, 12.58], [-10.05, -1.49, 12.62], [-8.01, -0.0, 14.01], [-9.97, -2.78, 14.01], [-8.08, -2.89, 14.01], [-10.05, -1.49, 15.41], [-10.06, -4.33, 15.44], [-8.01, -2.84, 16.84], [-9.98, -5.61, 16.84], [-8.07, -0.06, 16.84], [-10.06, -4.33, 18.23], [-10.05, -1.49, 18.27], [-8.01, -0.0, 19.67], [-9.97, -2.78, 19.67], [-8.08, -2.89, 19.67], [-10.03, -1.48, 21.1], [-10.04, -4.32, 21.18], [-8.0, -2.89, 22.42], [-10.03, -5.69, 22.47], [-8.02, -0.05, 22.5], [-9.94, -4.38, 24.03], [-9.96, -1.49, 23.96], [-8.01, -0.09, 25.21], [-9.86, -2.96, 25.21], [-7.93, -2.96, 25.48], [-9.69, -1.54, 26.99], [-6.04, -1.43, 7.19], [-4.02, -0.02, 8.22], [-6.01, -2.63, 8.44], [-4.06, -3.0, 8.36], [-6.05, -1.51, 9.85], [-6.06, -4.42, 9.7], [-4.01, -2.84, 11.22], [-5.96, -5.59, 11.16], [-4.08, -0.05, 11.16], [-6.06, -4.33, 12.58], [-6.05, -1.49, 12.62], [-4.0, -0.0, 14.01], [-5.97, -2.78, 14.01], [-4.08, -2.89, 14.01], [-6.05, -1.49, 15.41], [-6.06, -4.33, 15.44], [-4.01, -2.84, 16.84], [-5.98, -5.61, 16.84], [-4.07, -0.06, 16.84], [-6.06, -4.33, 18.23], [-6.05, -1.49, 18.27], [-4.0, -0.0, 19.67], [-5.97, -2.78, 19.67], [-4.08, -2.89, 19.67], [-6.03, -1.46, 21.1], [-6.04, -4.3, 21.14], [-4.03, -2.87, 22.42], [-10.0, -0.05, 22.43], [-4.03, -0.03, 22.51], [-6.0, -4.32, 23.99], [-6.01, -1.46, 23.95], [-4.05, -0.07, 25.21], [-6.0, -2.88, 25.19], [-4.04, -2.93, 25.45], [-6.0, -1.6, 26.86], [-2.04, -1.43, 7.19], [-4.01, 5.64, 8.22], [-6.0, 3.03, 8.44], [-4.04, 2.67, 8.36], [-2.05, -1.51, 9.85], [-6.05, 1.24, 9.7], [-4.0, 2.82, 11.22], [-5.95, 0.08, 11.16], [-0.08, -0.05, 11.16], [-6.04, 1.34, 12.58], [-2.05, -1.49, 12.62], [-3.99, 5.66, 14.01], [-5.96, 2.89, 14.01], [-4.06, 2.77, 14.01], [-2.05, -1.49, 15.41], [-6.04, 1.34, 15.44], [-4.0, 2.83, 16.84], [-5.96, 0.05, 16.84], [-0.07, -0.06, 16.84], [-6.04, 1.34, 18.23], [-2.05, -1.49, 18.27], [-3.99, 5.66, 19.67], [-5.96, 2.89, 19.67], [-4.06, 2.77, 19.67], [-2.03, -1.44, 21.11], [-6.03, 1.39, 21.13], [-4.04, 2.82, 22.42], [-6.03, -0.01, 22.42], [-0.04, -0.0, 22.55], [-6.05, 1.36, 23.99], [-2.06, -1.44, 23.99], [-0.15, 0.04, 25.21], [-6.07, 2.79, 25.21], [-4.16, 2.69, 25.51], [-2.16, -1.64, 27.01], [-14.06, -7.1, 7.19], [-12.04, -5.69, 8.22], [-14.03, -8.3, 8.44], [-12.08, -8.66, 8.36], [-14.07, -7.17, 9.85], [-2.04, 1.24, 9.7], [-12.03, -8.51, 11.22], [-1.94, 0.08, 11.16], [-12.1, -5.72, 11.16], [-2.04, 1.34, 12.58], [-14.07, -7.16, 12.62], [-12.02, -5.67, 14.01], [-13.99, -8.44, 14.01], [-12.1, -8.56, 14.01], [-14.07, -7.16, 15.41], [-2.04, 1.34, 15.44], [-12.03, -8.5, 16.84], [-1.96, 0.05, 16.84], [-12.09, -5.73, 16.84], [-2.04, 1.34, 18.23], [-14.07, -7.16, 18.27], [-12.02, -5.67, 19.67], [-13.99, -8.44, 19.67], [-12.1, -8.56, 19.67], [-14.05, -7.1, 21.13], [-2.03, 1.39, 21.14], [-12.03, -8.52, 22.52], [-2.05, 0.01, 22.42], [-12.04, -5.72, 22.61], [-2.11, 1.4, 24.0], [-14.13, -7.09, 23.99], [-12.01, -5.81, 25.35], [-2.2, 2.85, 25.21], [-12.35, -8.52, 25.73], [-14.54, -7.22, 26.87], [-10.06, -7.1, 7.19], [-8.04, -5.69, 8.22], [-10.03, -8.3, 8.44], [-12.06, -3.0, 8.36], [-10.06, -7.17, 9.85], [-14.06, -4.42, 9.7], [-12.02, -2.84, 11.22], [-13.96, -5.59, 11.16], [-8.09, -5.72, 11.16], [-14.06, -4.33, 12.58], [-10.07, -7.16, 12.62], [-8.02, -5.67, 14.01], [-9.99, -8.44, 14.01], [-12.08, -2.89, 14.01], [-10.07, -7.16, 15.41], [-14.06, -4.33, 15.44], [-12.02, -2.84, 16.84], [-13.98, -5.61, 16.84], [-8.09, -5.73, 16.84], [-14.06, -4.33, 18.23], [-10.07, -7.16, 18.27], [-8.02, -5.67, 19.67], [-9.99, -8.44, 19.67], [-12.08, -2.89, 19.67], [-10.06, -7.14, 21.14], [-14.03, -4.28, 21.2], [-12.03, -2.89, 22.51], [-14.04, -5.68, 22.48], [-8.03, -5.76, 22.54], [-14.04, -4.31, 24.19], [-10.04, -7.2, 24.16], [-7.89, -5.81, 25.19], [-9.86, -8.58, 25.49], [-11.86, -3.0, 25.49], [-9.45, -7.34, 27.05], [-1.67, -1.25, 37.61], [-5.01, -1.25, 36.58], [-4.67, 3.0, 34.73], [-4.02, -2.67, 33.69], [-1.64, -1.29, 31.67], [-4.89, -1.33, 30.82], [-4.32, 2.9, 27.78], [-4.06, -2.75, 27.68], [-13.02, -4.09, 37.61], [-12.37, -9.75, 36.58], [-12.03, -5.5, 34.73], [-15.37, -5.5, 33.69], [-13.08, -4.07, 31.88], [-12.36, -9.82, 30.85], [-12.05, -5.48, 29.38], [-14.79, -5.56, 28.21], [-8.34, -1.25, 37.61], [-7.69, -6.92, 36.58], [-7.35, -2.67, 34.73], [-10.69, -2.67, 33.69], [-8.28, -1.16, 31.48], [-7.77, -6.9, 30.83], [-7.84, -2.68, 27.76], [-11.38, -2.78, 27.69], [-3.67, 1.58, 37.61], [-7.0, 1.58, 36.58], [-2.68, 0.17, 34.73], [-6.01, 0.16, 33.69], [-3.71, 1.51, 31.46], [-7.08, 1.67, 30.73], [-2.37, -0.08, 28.63], [-6.0, -0.0, 28.32], [-11.02, -6.92, 37.61], [-14.36, -6.92, 36.58], [-10.03, -8.33, 34.73], [-13.37, -8.33, 33.69], [-11.0, -6.9, 31.88], [-14.33, -7.05, 30.87], [-10.11, -8.31, 29.07], [-12.95, -8.45, 27.85], [-6.35, -4.09, 37.61], [-9.69, -4.08, 36.58], [-9.34, 0.17, 34.73], [-8.7, -5.5, 33.69], [-6.4, -4.07, 31.6], [-9.72, -3.9, 30.8], [-9.71, 0.05, 28.57], [-9.22, -5.55, 28.19]], "relaxed_positions_A": [[-10.04, -1.43, 7.19], [-8.02, -0.02, 8.22], [-10.02, -2.63, 8.44], [-8.06, -3.0, 8.36], [-10.05, -1.51, 9.85], [-10.06, -4.42, 9.7], [-8.01, -2.84, 11.22], [-9.96, -5.59, 11.16], [-8.08, -0.05, 11.16], [-10.06, -4.33, 12.58], [-10.05, -1.49, 12.62], [-8.01, -0.0, 14.01], [-9.97, -2.78, 14.01], [-8.08, -2.89, 14.01], [-10.05, -1.49, 15.41], [-10.06, -4.33, 15.44], [-8.01, -2.84, 16.84], [-9.98, -5.61, 16.84], [-8.07, -0.06, 16.84], [-10.06, -4.33, 18.23], [-10.05, -1.49, 18.27], [-8.01, -0.0, 19.67], [-9.97, -2.78, 19.67], [-8.08, -2.89, 19.67], [-10.02, -1.46, 21.1], [-10.04, -4.3, 21.18], [-8.0, -2.87, 22.4], [-10.03, -5.69, 22.46], [-8.01, -0.05, 22.51], [-9.93, -4.32, 24.02], [-9.96, -1.44, 23.98], [-8.01, -0.03, 25.23], [-9.85, -2.91, 25.18], [-7.93, -2.93, 25.51], [-9.66, -1.53, 27.05], [-6.04, -1.43, 7.19], [-4.02, -0.02, 8.22], [-6.01, -2.63, 8.44], [-4.06, -3.0, 8.36], [-6.05, -1.51, 9.85], [-6.06, -4.42, 9.7], [-4.01, -2.84, 11.22], [-5.96, -5.59, 11.16], [-4.08, -0.05, 11.16], [-6.06, -4.33, 12.58], [-6.05, -1.49, 12.62], [-4.0, -0.0, 14.01], [-5.97, -2.78, 14.01], [-4.08, -2.89, 14.01], [-6.05, -1.49, 15.41], [-6.06, -4.33, 15.44], [-4.01, -2.84, 16.84], [-5.98, -5.61, 16.84], [-4.07, -0.06, 16.84], [-6.06, -4.33, 18.23], [-6.05, -1.49, 18.27], [-4.0, -0.0, 19.67], [-5.97, -2.78, 19.67], [-4.08, -2.89, 19.67], [-6.03, -1.44, 21.1], [-6.04, -4.29, 21.14], [-4.03, -2.85, 22.41], [-10.0, -0.03, 22.42], [-4.03, -0.02, 22.52], [-6.0, -4.27, 23.99], [-6.01, -1.42, 23.98], [-4.06, -0.01, 25.23], [-6.01, -2.86, 25.19], [-4.04, -2.87, 25.48], [-6.03, -1.62, 26.93], [-2.04, -1.43, 7.19], [-4.01, 5.64, 8.22], [-6.0, 3.03, 8.44], [-4.04, 2.67, 8.36], [-2.05, -1.51, 9.85], [-6.05, 1.24, 9.7], [-4.0, 2.82, 11.22], [-5.95, 0.08, 11.16], [-0.08, -0.05, 11.16], [-6.04, 1.34, 12.58], [-2.05, -1.49, 12.62], [-3.99, 5.66, 14.01], [-5.96, 2.89, 14.01], [-4.06, 2.77, 14.01], [-2.05, -1.49, 15.41], [-6.04, 1.34, 15.44], [-4.0, 2.83, 16.84], [-5.96, 0.05, 16.84], [-0.07, -0.06, 16.84], [-6.04, 1.34, 18.23], [-2.05, -1.49, 18.27], [-3.99, 5.66, 19.67], [-5.96, 2.89, 19.67], [-4.06, 2.77, 19.67], [-2.03, -1.42, 21.1], [-6.03, 1.4, 21.13], [-4.04, 2.84, 22.41], [-6.03, -0.0, 22.42], [-0.04, 0.01, 22.56], [-6.06, 1.42, 23.98], [-2.07, -1.38, 23.99], [-0.14, 0.08, 25.22], [-6.07, 2.82, 25.18], [-4.18, 2.75, 25.52], [-2.15, -1.6, 27.06], [-14.06, -7.1, 7.19], [-12.04, -5.69, 8.22], [-14.03, -8.3, 8.44], [-12.08, -8.66, 8.36], [-14.07, -7.17, 9.85], [-2.04, 1.24, 9.7], [-12.03, -8.51, 11.22], [-1.94, 0.08, 11.16], [-12.1, -5.72, 11.16], [-2.04, 1.34, 12.58], [-14.07, -7.16, 12.62], [-12.02, -5.67, 14.01], [-13.99, -8.44, 14.01], [-12.1, -8.56, 14.01], [-14.07, -7.16, 15.41], [-2.04, 1.34, 15.44], [-12.03, -8.5, 16.84], [-1.96, 0.05, 16.84], [-12.09, -5.73, 16.84], [-2.04, 1.34, 18.23], [-14.07, -7.16, 18.27], [-12.02, -5.67, 19.67], [-13.99, -8.44, 19.67], [-12.1, -8.56, 19.67], [-14.04, -7.09, 21.14], [-2.03, 1.41, 21.15], [-12.02, -8.5, 22.5], [-2.05, 0.02, 22.42], [-12.04, -5.71, 22.6], [-2.12, 1.46, 24.02], [-14.14, -7.04, 24.02], [-12.0, -5.75, 25.33], [-2.2, 2.88, 25.21], [-12.37, -8.45, 25.77], [-14.58, -7.24, 26.94], [-10.06, -7.1, 7.19], [-8.04, -5.69, 8.22], [-10.03, -8.3, 8.44], [-12.06, -3.0, 8.36], [-10.06, -7.17, 9.85], [-14.06, -4.42, 9.7], [-12.02, -2.84, 11.22], [-13.96, -5.59, 11.16], [-8.09, -5.72, 11.16], [-14.06, -4.33, 12.58], [-10.07, -7.16, 12.62], [-8.02, -5.67, 14.01], [-9.99, -8.44, 14.01], [-12.08, -2.89, 14.01], [-10.07, -7.16, 15.41], [-14.06, -4.33, 15.44], [-12.02, -2.84, 16.84], [-13.98, -5.61, 16.84], [-8.09, -5.73, 16.84], [-14.06, -4.33, 18.23], [-10.07, -7.16, 18.27], [-8.02, -5.67, 19.67], [-9.99, -8.44, 19.67], [-12.08, -2.89, 19.67], [-10.05, -7.13, 21.14], [-14.04, -4.26, 21.2], [-12.03, -2.88, 22.48], [-14.04, -5.67, 22.47], [-8.02, -5.75, 22.54], [-14.02, -4.25, 24.21], [-10.03, -7.14, 24.18], [-7.91, -5.74, 25.2], [-9.83, -8.53, 25.47], [-11.84, -2.93, 25.53], [-9.5, -7.37, 27.15], [-1.68, -1.34, 37.76], [-5.01, -1.34, 36.73], [-4.67, 2.91, 34.88], [-4.03, -2.76, 33.84], [-1.65, -1.38, 31.83], [-4.87, -1.41, 30.9], [-4.37, 2.89, 27.78], [-4.04, -2.77, 27.66], [-13.02, -4.17, 37.76], [-12.37, -9.84, 36.73], [-12.03, -5.59, 34.88], [-15.37, -5.59, 33.84], [-13.1, -4.19, 31.96], [-12.41, -9.91, 30.9], [-12.03, -5.53, 29.41], [-14.78, -5.62, 28.26], [-8.35, -1.34, 37.76], [-7.7, -7.0, 36.73], [-7.36, -2.75, 34.88], [-10.69, -2.76, 33.84], [-8.29, -1.23, 31.67], [-7.73, -7.01, 30.91], [-7.85, -2.69, 27.77], [-11.35, -2.77, 27.7], [-3.67, 1.49, 37.76], [-7.01, 1.49, 36.73], [-2.68, 0.08, 34.88], [-6.02, 0.08, 33.84], [-3.71, 1.4, 31.65], [-7.1, 1.57, 30.79], [-2.39, -0.15, 28.67], [-5.98, -0.06, 28.33], [-11.03, -7.01, 37.76], [-14.37, -7.0, 36.73], [-10.04, -8.42, 34.88], [-13.38, -8.42, 33.84], [-11.01, -6.97, 31.96], [-14.36, -7.15, 30.94], [-10.1, -8.4, 29.05], [-12.99, -8.48, 27.84], [-6.35, -4.17, 37.76], [-9.69, -4.17, 36.73], [-9.35, 0.08, 34.88], [-8.7, -5.59, 33.84], [-6.4, -4.16, 31.76], [-9.68, -3.98, 30.91], [-9.71, -0.02, 28.64], [-9.15, -5.61, 28.27]], "largest_force_eV_per_A": 0.045}, "notes_on_the_results": {"warnings": ["BaTiO₃'s bare levels, and so the dipole, are those of its partly filled plane, and may be far from a real surface's. So may the line-up, where the crystals hardly bond.", "The Fermi level has reached r²SCAN's own conduction band, whose carriers hold it back, so the barriers are less sure. The edges are read just behind the relaxed atoms.", "The crystals have begun to react or mix, and the values include that. These atoms have lost at least half of their shortest bonds to their own crystal, and are bonded to the other: 1 O of BaTiO₃ (from Ti to Lu)."]}, "run_times": ["structure search with the learned potential PET-MAD and D3 (223 atoms): 487 s on 16 vCPUs (AMD EPYC).", "r²SCAN+rVV10 potentials and edges of a bulk crystal in our DFT code (5 atoms): 8 s on 16 vCPUs (Intel Xeon).", "HSE06 band edges of a bulk crystal in our DFT code (5 atoms): 6 s on 16 vCPUs (AMD EPYC).", "r²SCAN+rVV10 relaxation of a slab in our DFT code, 2 runs (48 to 223 atoms): 166 to 5,713 s each on 16 vCPUs (Intel Xeon).", "r²SCAN+rVV10 single point of a slab in our DFT code (223 atoms): 2,897 s on 60 vCPUs (Intel Xeon).", "r²SCAN+rVV10 relaxation of a slab in our DFT code (175 atoms): 273 s on 16 vCPUs (Intel Xeon).", "r²SCAN+rVV10 single point of a slab in our DFT code (175 atoms): 371 s on 16 vCPUs (Intel Xeon).", "r²SCAN+rVV10 single point of a slab in our DFT code (48 atoms): 185 s on 16 vCPUs (Intel Xeon)."]}